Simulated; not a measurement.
{"title": "Electromigration barriers: the Si interstitial in Pd2Si", "crystal": {"formula": "Pd2Si", "structure": "Fe2P type", "space group": "P-62m (189)", "r²SCAN conventional cell's edges in Å, and its angles": [6.471, 6.471, 3.501, 90.0, 90.0, 120.0]}, "method": "Plane-wave PAW DFT in our DFT code, in a periodic cell of 135 sites, at the perfect crystal's lattice at 0 K, with no spin–orbit coupling or zero-point energy. The learned potential PET-MAD proposed the starting structures, and gives none of the values. Structures and vibrations are r²SCAN's, without spin, with 0.25 eV of Gaussian smearing and k-points about 0.19 Å⁻¹ apart. Energies are single points on an interpolated mesh that is three times as fine, extrapolated from 0.15 eV of smearing to none, each with a search for lower electronic and magnetic states at 0.36 Å⁻¹. PBEsol and RPBE take those structures, scaled to their own volumes of the crystal. The smooth cutoff's middle is 390 eV in r²SCAN and 360 eV in the others. Each energy is corrected to zero pressure, by r²SCAN's stress and bulk modulus. In our usual cell, of 108 sites, the defect came too near its own image, so the whole search was repeated in this wider one. The runs below include every cell's, and our tests of size began from the usual cells. The chemical potentials come from a bulk cell of 108 sites, with this defect's own free energy taken from the wider one. The vibrations of form 2, the saddle of hop 2, the saddle of hop 3, the saddle of hop 4 and the saddle of hop 5 were run separately, in 185 minutes on an H100, and aren't among its listed runs.", "lab_check": "This method missed its lab check. The main method differed from the measured values of 12 energies of vacancies' formation and migration by 12% on average; 5 elements' activation energies of self-diffusion by 3% on average; 5 elements' diffusion coefficients at high temperatures by a factor of 6.9 on average (all too low); 7 tracers' activation energies in compounds by 27% on average (5 too high); and 4 tracers' diffusion coefficients in compounds by a factor of 110 on average (all too low). Those are in Al, Co, Cu, Mo, MoSi2, Ni2Si, Ni3Al, NiAl, TiAl and W, and we found no firm value for Ru, Rh or Ir. Only the compounds' tracers were outside our limits. Compounds were taken as exactly stoichiometric, though a slight excess of one element can move their energies by more than these misses.", "our_tests": "In r²SCAN, in five or six crystals of high symmetry, cells of over twice the size moved 24 single defects' formation energies by 2% on average (0.13 eV at most), and 10 vacancies' barriers by 2% (0.08 eV). One of those cells' 9 searches for an interstitial missed its lowest form, by 0.2 eV. Denser k-points moved such energies by under 1% on average, and prefactors by up to threefold. A second search, on another potential, repeated 20 of 20 defects' barriers, and VASP's single points differed on 13 by under 1% on average (0.04 eV at most). A search can still miss a lower form or route. ", "about": "As this defect travels it carries 1 Si atom with it. A migration barrier is the highest saddle of the lowest route found on which the defect advances without end, over the lowest form that has the same atoms, which needn't lie on that route. How much it carries depends on its number too, so the activation energy adds its formation energy, with atoms taken from or given to the bulk. That is an effective energy at 300 °C, with the chemical potentials that the bulk's single defects set at the exact composition. Rates are from classical harmonic transition-state theory, with the forms in equilibrium with each other, and are poor for barriers under about 0.15 eV. All methods use r²SCAN's vibrations of all the free atoms, in which any mode under 0.3 THz counts as that, but for a saddle's unstable one. Diffusion is that of a walk on the listed hops. A hop with no prefactor of its own takes that of r²SCAN's limiting one, and a form with no vibrations of its own takes the entropy of r²SCAN's lowest. The walk's count of parallel paths can be threefold off. The temperatures stand for a working chip, an accelerated test and the hottest step in making its wiring, at zero pressure. The current's force isn't calculated here. Lengths are in Å, volumes in Å³, charges in e and moments in μB. Directions have three indices. Bader charges are rough, and are left out where the program found their basins unstable.", "search": {"about": "The potential tried the extra atom's hops, alone and in exchange with a neighbour. The defect could have at most two further misplaced atoms or empty sites, within about 5 Å. It sought no saddle over 7 eV. r²SCAN screened the likely hops by single points, and refined the lowest routes by climbing-image elastic bands.", "on the potential": {"forms": 5, "elastic bands": 72}, "in r²SCAN": {"single points": 11, "relaxations": 5, "elastic bands": 10}}, "effective formation energy of its lowest form, eV": {"r²SCAN": 0.5, "PBEsol": 0.71, "RPBE": 0.42, "spread": "0.28 eV, or 53% of their mean size"}, "supercell": [[0.0, -11.2088, 0.0], [9.7071, 5.6044, 0.0], [0.0, 0.0, 17.506]], "perfect crystal, in r²SCAN": {"Si": {"mean Bader charge": 0.78, "mean Bader volume": 10.8}, "Pd": {"mean Bader charge": -0.38, "mean Bader volume": 15.75}}, "forms, with energies over each method's lowest": [{"form": 1, "energy, eV": {"r²SCAN": 0.0, "PBEsol": 0.0, "RPBE": 0.0}, "in r²SCAN": {"parts": [{"part": "Si interstitial", "neighbours": {"Pd": "3 at 2.35, 3 at 2.60", "Si": "2 at 2.80"}, "Bader charge": 0.85, "Bader volume": 11.0}], "dumbbell": "Si and Si share Si's site, 2.80 Å apart along about ⟨001⟩.", "other atoms far off any site, with that distance": [["Si", 1.39], ["Si", 0.7], ["Si", 0.69]], "structure": {"elements, in order": "Si46Pd90", "positions": [[3.2399, -1.8906, -0.0416], [6.4713, -3.7363, 0.0145], [3.2467, -5.5863, 1.7521], [3.2408, -1.9045, 3.4405], [6.4715, -3.7362, 3.5316], [3.2309, -5.5938, 5.2574], [3.2399, -1.908, 7.0032], [6.4716, -3.7361, 7.0015], [3.2308, -5.5939, 8.7468], [3.2405, -1.9045, 10.5649], [6.4714, -3.7361, 10.4717], [3.2471, -5.5867, 12.2526], [3.24, -1.8906, 14.0446], [6.4713, -3.7363, 13.9924], [3.2508, -5.6007, 15.7555], [-0.0215, -7.4649, -0.0417], [3.2359, 1.8681, -0.1587], [-0.0208, 0.0008, 1.7519], [-0.0339, -7.4583, 3.4409], [3.2361, 1.8679, 5.5981], [-0.0063, -0.0096, 5.2576], [-0.0364, -7.4561, 7.0027], [3.2358, 1.8682, 8.3966], [-0.007, -0.0097, 8.7473], [-0.0337, -7.4587, 10.5653], [3.2359, 1.8679, 11.1889], [-0.0213, 0.0007, 12.2526], [-0.0215, -7.4652, 14.0445], [3.2357, 1.8681, 14.154], [-0.0108, 0.0112, 15.7551], [6.4889, 3.7511, -0.0414], [0.0001, -3.7361, -0.034], [6.4817, -0.0186, 1.7521], [6.5011, 3.7589, 3.4401], [0.0003, -3.7359, 3.4526], [6.4834, -0.0008, 5.2576], [6.5043, 3.7597, 7.0025], [0.0003, -3.7363, 7.0042], [6.4833, -0.001, 8.747], [6.5003, 3.7585, 10.5651], [0.0, -3.7366, 10.5524], [6.4812, -0.0187, 12.2527], [6.4885, 3.751, 14.0451], [0.0, -3.7364, 14.0375], [6.4671, -0.0152, 15.7554], [3.2361, 1.8684, 2.7995], [7.9977, -5.5605, 0.0012], [0.8081, -1.4999, -0.02], [4.1282, -4.1456, 0.0012], [5.7778, -5.6548, 1.7635], [2.0391, -3.3443, 1.731], [5.1565, -2.1759, 1.7638], [7.9964, -5.5533, 3.5185], [0.7711, -1.5139, 3.4709], [4.1352, -4.1478, 3.5187], [5.7465, -5.7269, 5.27], [2.0313, -3.3327, 5.2437], [5.1102, -2.1127, 5.2705], [7.9984, -5.5508, 7.0021], [0.7572, -1.5162, 7.0029], [4.1365, -4.1513, 7.002], [5.7467, -5.7263, 8.7337], [2.0315, -3.3333, 8.7611], [5.1109, -2.114, 8.734], [7.9958, -5.5539, 10.4861], [0.7715, -1.5142, 10.5342], [4.1351, -4.148, 10.4859], [5.7783, -5.654, 12.2414], [2.039, -3.3453, 12.2736], [5.1572, -2.1773, 12.2413], [7.9975, -5.5609, 14.0038], [0.8086, -1.5, 14.0235], [4.1282, -4.1459, 14.0038], [5.7872, -5.6381, 15.7557], [2.0292, -3.3627, 15.755], [5.1665, -2.193, 15.7554], [4.7522, 0.0331, 0.0054], [7.2884, -1.5025, 0.0012], [0.8886, -9.7363, 0.005], [2.527, -0.183, 1.7271], [8.4809, -3.3774, 1.7636], [1.8132, -7.7011, 1.7276], [4.7204, 0.107, 3.504], [7.2831, -1.5073, 3.5187], [0.9685, -9.7459, 3.504], [2.5269, -0.3381, 5.2304], [8.5584, -3.3688, 5.2704], [1.6802, -7.6237, 5.23], [4.6507, 0.2034, 7.0025], [7.2798, -1.5064, 7.0023], [1.0867, -9.7337, 7.0023], [2.5267, -0.3367, 8.7752], [8.5569, -3.369, 8.734], [1.6809, -7.6243, 8.7749], [4.7221, 0.1041, 10.5006], [7.2833, -1.507, 10.4861], [0.9648, -9.7459, 10.5009], [2.5269, -0.1783, 12.277], [8.4785, -3.3778, 12.2414], [1.8182, -7.7038, 12.2772], [4.7525, 0.0321, 13.9994], [7.2883, -1.5023, 14.0036], [0.8874, -9.7363, 13.9993], [2.5362, -0.0625, 15.7547], [8.4604, -3.3778, 15.7552], [1.9138, -7.7695, 15.7549], [1.5326, -5.554, -0.0198], [4.0666, -7.11, 0.0058], [7.3668, 1.4497, -0.0199], [9.0269, -0.0938, 1.731], [5.367, 2.2797, 1.7272], [8.3487, 3.4382, 1.7309], [1.539, -5.5147, 3.471], [4.0189, -7.1741, 3.5034], [7.3977, 1.4246, 3.4709], [9.0412, -0.0926, 5.2437], [5.5011, 2.3573, 5.2297], [8.3424, 3.4257, 5.2434], [1.5441, -5.5021, 7.0025], [3.9702, -7.2831, 7.0019], [7.4062, 1.4141, 7.0025], [9.0407, -0.0926, 8.7612], [5.4998, 2.3566, 8.7749], [8.342, 3.426, 8.7611], [1.5389, -5.5158, 10.5341], [4.0203, -7.1716, 10.5008], [7.3966, 1.4253, 10.5342], [9.0263, -0.093, 12.2737], [5.3622, 2.2773, 12.2773], [8.3488, 3.4382, 12.2737], [1.5325, -5.5549, 14.0236], [4.0673, -7.1092, 13.9996], [7.3659, 1.4502, 14.0239], [9.0161, -0.0762, 15.755], [5.2573, 2.2274, 15.7552], [8.369, 3.4388, 15.7553]]}}}, {"form": 2, "energy, eV": {"r²SCAN": 0.0, "PBEsol": 0.01, "RPBE": 0.0}, "in r²SCAN": {"parts": [{"part": "Si interstitial", "neighbours": {"Pd": "3 at 2.34, 3 at 2.80, 3 at 2.85", "Si": "2 at 2.83"}}], "other atoms far off any site, with that distance": [["Si", 1.11], ["Si", 1.04]], "note": "It lies at a hop's highest point, with one unstable vibration, and so isn't counted as a resting form."}}], "hops, with energies likewise": [{"hop": 1, "from form": 1, "to form": 1, "moves": ["Si goes 0.69 Å along about ⟨001⟩", "Si goes 0.69 Å along about ⟨001⟩, from Si's site to off the sites", "Si goes 0.69 Å along about ⟨001⟩, from off the sites to Si's site", "Si goes 0.53 Å along about ⟨001⟩", "Si goes 0.53 Å along about ⟨001⟩"], "saddle, eV": {"r²SCAN": 0.0, "PBEsol": 0.0, "RPBE": 0.0}, "r²SCAN Vineyard prefactor from form 1, THz": 0.45}, {"hop": 2, "from form": 1, "to form": 2, "moves": ["Si goes 3.21 Å along about ⟨001⟩", "Si goes 2.42 Å along about ⟨001⟩, from Si's site to off the sites", "Pd swings aside and back", "Si swings aside and back", "Pd swings aside and back"], "saddle, eV": {"r²SCAN": 2.67, "PBEsol": 3.02, "RPBE": 2.45}, "r²SCAN Vineyard prefactor from form 1, THz": 0.008}, {"hop": 3, "from form": 1, "to form": 1, "moves": ["Si goes 2.8 Å along about ⟨001⟩, from off the sites to Si's site", "Si goes 2.8 Å along about ⟨001⟩, from Si's site to off the sites", "Pd swings aside and back", "Si swings aside and back", "Pd swings aside and back"], "saddle, eV": {"r²SCAN": 2.67, "PBEsol": 3.02, "RPBE": 2.45}, "r²SCAN Vineyard prefactor from form 1, THz": 0.0077}, {"hop": 4, "from form": 1, "to form": 1, "moves": ["Si goes 3.74 Å along about ⟨120⟩", "Si goes 1.41 Å along about ⟨001⟩, from Si's site to off the sites", "Si goes 1.41 Å along about ⟨001⟩, from off the sites to Si's site"], "saddle, eV": {"r²SCAN": 3.22, "PBEsol": 3.36, "RPBE": 2.98}, "r²SCAN Vineyard prefactor from form 1, THz": 85000.0, "note": "To within 0.15 Å, its saddle is also that of hop 5, and they share its rate in the diffusion."}, {"hop": 5, "from form": 1, "to form": 1, "moves": ["Si goes 3.8 Å, from Si's site to off the sites", "Si goes 2.1 Å along about ⟨001⟩, from off the sites to Si's site", "Si goes 1.47 Å along about ⟨001⟩, from Si's site to off the sites", "Si goes 1.33 Å along about ⟨001⟩, from off the sites to Si's site"], "saddle, eV": {"r²SCAN": 3.22, "PBEsol": 3.36, "RPBE": 2.98}, "r²SCAN Vineyard prefactor from form 1, THz": 86000.0, "note": "To within 0.15 Å, its saddle is also that of hop 4, and they share its rate in the diffusion."}, {"hop": 6, "from form": 1, "to form": 2, "moves": ["Si goes 3.75 Å along about ⟨2-21⟩", "Si goes 1.37 Å along about ⟨001⟩, from off the sites to Si's site", "Si goes 1.11 Å along about ⟨001⟩, from Si's site to off the sites", "Pd swings aside and back"], "saddle, eV": {"r²SCAN": 3.17, "PBEsol": 3.32, "RPBE": 2.88}, "r²SCAN Vineyard prefactor from form 1, THz": 58.0}], "directions": {"in the basal plane": {"the hops in one period of r²SCAN's route, each in some orientation and sense": [6, 6], "limiting hop": {"r²SCAN": 6, "PBEsol": 6, "RPBE": 6}, "migration barrier, eV": {"r²SCAN": 3.17, "PBEsol": 3.32, "RPBE": 2.88, "spread": "0.44 eV, or 14% of their mean size"}, "activation energy, with its formation, eV": {"r²SCAN": 3.67, "PBEsol": 4.03, "RPBE": 3.3, "spread": "0.73 eV, or 20% of their mean size"}, "r²SCAN migration volume": 9.9, "rates": {"r²SCAN unstable mode, i THz": 2.2, "r²SCAN Vineyard prefactor from form 1, in the fixed cell, THz": 58.0, "prefactor with thermal expansion, as used, THz": 34000.0, "log10 of the passages over one such saddle each way, per second, over the number of defects in the lowest form": {"100 °C": {"r²SCAN": -26.3, "PBEsol": -28.4, "RPBE": -22.4, "spread": 6.0}, "300 °C": {"r²SCAN": -11.3, "PBEsol": -12.7, "RPBE": -8.8, "spread": 3.9}, "400 °C": {"r²SCAN": -7.2, "PBEsol": -8.4, "RPBE": -5.1, "spread": 3.3}}}, "doubts": ["Some of these results are doubtful; see the notes after them."], "limiting saddle, in r²SCAN": {"moving atoms": [{"element": "Si", "off the straight line": 1.14, "neighbours": {"Pd": "1 at 2.19, 1 at 2.20, 1 at 2.25, 1 at 2.43, 1 at 2.45", "Si": "1 at 2.38, 1 at 2.73"}, "Bader charge": 1.26, "Bader volume": 8.7}, {"element": "Si", "off the straight line": 0.05, "neighbours": {"Pd": "2 at 2.41, 2 at 2.47, 1 at 2.61, 2 at 2.75, 1 at 2.78", "Si": "1 at 2.91"}, "Bader charge": 0.73, "Bader volume": 11.9}, {"element": "Si", "off the straight line": 0.17, "neighbours": {"Pd": "1 at 2.36, 1 at 2.41, 1 at 2.52, 1 at 2.57, 2 at 2.63, 1 at 2.81, 1 at 2.93", "Si": "1 at 2.73"}, "Bader charge": 0.74, "Bader volume": 11.9}, {"element": "Pd", "off the straight line": 0.05, "neighbours": {"Si": "1 at 2.45, 1 at 2.51, 1 at 2.54, 1 at 2.61, 1 at 3.06", "Pd": "1 at 2.77, 1 at 2.78, 1 at 2.84, 1 at 2.91, 1 at 3.08"}, "Bader charge": -0.31, "Bader volume": 16.4}], "structure": {"elements, in order": "Si46Pd90", "positions": [[3.2646, -1.859, -0.1342], [6.5189, -3.7024, -0.0699], [3.3329, -5.5408, 1.6954], [3.2677, -1.8868, 3.4499], [6.5272, -3.7224, 3.394], [3.2749, -5.443, 5.2221], [3.2675, -1.9194, 7.0804], [6.5065, -3.7606, 7.1076], [3.2729, -5.582, 8.7935], [3.2782, -1.9062, 10.6297], [6.4963, -3.7195, 10.6246], [3.2412, -5.6006, 12.2829], [3.2399, -1.881, 14.0299], [6.5016, -3.7257, 14.0255], [3.216, -5.5993, 15.7529], [0.0359, -7.4158, -0.011], [3.2547, 1.8665, -0.0427], [-0.0174, -0.0765, 1.6807], [0.0564, -7.2643, 3.1131], [0.9546, 1.8679, 5.4602], [-0.1475, -0.2371, 5.2591], [0.1083, -7.3572, 7.1269], [3.2888, 1.8025, 7.2031], [-0.1075, -0.2291, 8.9088], [0.0277, -7.439, 10.5428], [3.2471, 1.8403, 10.5422], [0.0252, 0.0391, 12.2735], [0.027, -7.4526, 14.0072], [3.2401, 1.8541, 14.0109], [0.0144, 0.0504, 15.7483], [6.4612, 3.7571, -0.0863], [-0.0403, -3.6924, -0.0911], [6.4383, 0.0191, 1.7401], [6.4051, 3.739, 3.4986], [-0.1124, -3.6688, 3.4501], [6.5013, -0.0602, 5.2627], [6.352, 3.7055, 6.9746], [-0.0691, -3.7386, 7.0432], [6.491, -0.013, 8.7651], [6.4278, 3.712, 10.6083], [-0.0425, -3.7456, 10.61], [6.4732, -0.0073, 12.2931], [6.4534, 3.749, 14.0133], [-0.0026, -3.7124, 14.0085], [6.4881, -0.0012, 15.739], [3.304, 1.8552, 3.3817], [7.9975, -5.6033, -0.0474], [0.8401, -1.4735, -0.075], [4.1733, -4.1249, -0.0691], [5.813, -5.6734, 1.7166], [2.1969, -3.1763, 1.6501], [5.2727, -2.2058, 1.7244], [8.0012, -5.6571, 3.4453], [0.8431, -1.4953, 3.4714], [4.1917, -4.1154, 3.4629], [5.8156, -5.67, 5.2747], [2.1901, -3.2059, 5.2519], [5.4214, -2.3217, 5.2703], [7.9887, -5.7119, 7.0797], [0.8238, -1.5325, 7.0493], [4.1638, -4.1497, 7.0525], [5.7769, -5.7657, 8.7702], [2.0979, -3.3028, 8.8263], [5.3131, -2.2462, 8.7687], [7.9534, -5.6549, 10.602], [0.8458, -1.5385, 10.6276], [4.1596, -4.15, 10.5373], [5.7683, -5.6577, 12.3202], [2.0443, -3.3774, 12.3113], [5.2498, -2.224, 12.2773], [8.0161, -5.5653, 14.0028], [0.8773, -1.4558, 14.0131], [4.1258, -4.1229, 14.0369], [5.798, -5.6618, 15.7086], [1.9892, -3.3842, 15.7427], [5.2756, -2.2073, 15.7468], [4.7778, -0.0071, -0.0309], [7.3759, -1.4323, 0.0018], [0.8752, -9.697, 0.0571], [2.5781, -0.1054, 1.7084], [8.3587, -3.4298, 1.7012], [2.0334, -7.7045, 1.6946], [4.7575, -0.0662, 3.5383], [7.4319, -1.4591, 3.4791], [0.892, -9.632, 3.2339], [2.4525, -0.0326, 5.2925], [8.2258, -3.5993, 5.2825], [1.6773, -7.3111, 5.0119], [4.7679, -0.0797, 7.0082], [7.4725, -1.4826, 7.0196], [0.8849, -9.7606, 7.6034], [2.6069, -0.2725, 8.8624], [8.2232, -3.5036, 8.8594], [1.9319, -7.6617, 8.8345], [4.7954, -0.0187, 10.5289], [7.3747, -1.4445, 10.5353], [0.8667, -9.7325, 10.4404], [2.556, 0.0475, 12.2454], [8.4919, -3.3752, 12.2386], [1.9017, -7.7886, 12.234], [4.7539, -0.039, 14.0155], [7.3707, -1.478, 14.0082], [0.8756, -9.7012, 14.014], [2.5477, 0.0575, 15.7692], [8.4828, -3.363, 15.7788], [1.898, -7.7578, 15.7938], [1.5281, -5.5076, 0.0375], [4.0999, -7.0814, -0.0515], [7.2658, 1.5218, -0.053], [8.9645, 0.2108, 1.7084], [5.1327, 2.1893, 1.7354], [8.4218, 3.3679, 1.7121], [1.5571, -5.2984, 3.3086], [4.0625, -7.058, 3.5281], [7.2102, 1.4957, 3.5183], [9.0596, 0.1709, 5.2174], [5.0047, 2.1113, 5.2665], [8.3928, 3.31, 5.2517], [1.5661, -5.442, 7.0388], [3.9654, -7.1088, 6.9339], [7.244, 1.4731, 6.9922], [9.0231, 0.1192, 8.7887], [5.1673, 2.201, 8.7634], [8.4278, 3.2845, 8.8173], [1.5352, -5.5243, 10.547], [4.0683, -7.1072, 10.5594], [7.2721, 1.4791, 10.5611], [9.0242, 0.0467, 12.285], [5.1539, 2.1793, 12.3085], [8.4212, 3.3902, 12.3221], [1.5266, -5.5817, 14.005], [4.0359, -7.1012, 14.0171], [7.3116, 1.486, 14.0213], [9.0357, 0.0485, 15.7591], [5.1468, 2.1856, 15.7138], [8.4187, 3.4246, 15.7101]]}}, "notes_on_the_results": {"doubts": ["Hop 5's Vineyard prefactor from form 1 is 86000 THz, about a hundredfold or more from our hops' median. With thermal expansion, as used, that hop's prefactor from that form is 4.9e+06 THz. We haven't tested whether the harmonic approximation holds there, so the rates or diffusion that rest on it, in r²SCAN, PBEsol and RPBE, may be far off."]}}, "along c": {"the hops in one period of r²SCAN's route, each in some orientation and sense": [1], "limiting hop": {"r²SCAN": 1, "PBEsol": 1, "RPBE": 1}, "migration barrier, eV": {"r²SCAN": 0.0, "PBEsol": 0.0, "RPBE": 0.0, "spread": "0.00 eV"}, "activation energy, with its formation, eV": {"r²SCAN": 0.5, "PBEsol": 0.71, "RPBE": 0.42, "spread": "0.29 eV, or 53% of their mean size"}, "r²SCAN migration volume": 0.1, "rates": {"r²SCAN unstable mode, i THz": 0.5, "r²SCAN Vineyard prefactor from form 1, in the fixed cell, THz": 0.45, "prefactor with thermal expansion, as used, THz": 0.47, "log10 of the passages over one such saddle each way, per second, over the number of defects in the lowest form": {"100 °C": {"r²SCAN": 11.6, "PBEsol": 11.6, "RPBE": 11.6, "spread": 0.0}, "300 °C": {"r²SCAN": 11.6, "PBEsol": 11.6, "RPBE": 11.7, "spread": 0.1}, "400 °C": {"r²SCAN": 11.6, "PBEsol": 11.6, "RPBE": 11.7, "spread": 0.1}}}, "log10 of the defect's own diffusion coefficient at 300 °C, in cm²/s": {"r²SCAN": -3.3, "PBEsol": -3.3, "RPBE": -3.3}, "limiting saddle, in r²SCAN": {"moving atoms": [{"element": "Si", "off the straight line": 0.0, "neighbours": {"Pd": "3 at 2.34, 6 at 2.82", "Si": "2 at 2.82"}, "Bader charge": 0.83, "Bader volume": 11.3}, {"element": "Si", "off the straight line": 0.0, "neighbours": {"Pd": "3 at 2.37, 3 at 2.47", "Si": "2 at 2.82"}, "Bader charge": 0.9, "Bader volume": 10.7}, {"element": "Si", "off the straight line": 0.0, "neighbours": {"Pd": "3 at 2.37, 3 at 2.47", "Si": "2 at 2.82"}, "Bader charge": 0.9, "Bader volume": 10.7}, {"element": "Si", "off the straight line": 0.0, "neighbours": {"Pd": "3 at 2.39, 3 at 2.50", "Si": "1 at 2.82"}, "Bader charge": 0.82, "Bader volume": 11.1}, {"element": "Si", "off the straight line": 0.0, "neighbours": {"Pd": "3 at 2.39, 3 at 2.50", "Si": "1 at 2.82"}, "Bader charge": 0.82, "Bader volume": 11.1}], "structure": {"elements, in order": "Si46Pd90", "positions": [[3.2397, -1.8982, -0.0641], [6.4714, -3.7363, 0.0299], [3.2397, -5.5909, 1.7577], [3.2411, -1.9079, 3.4684], [6.4714, -3.7363, 3.517], [3.2268, -5.5953, 5.2518], [3.2412, -1.9079, 7.0354], [6.4714, -3.7363, 6.9868], [3.2398, -5.5909, 8.746], [3.2397, -1.8981, 10.5677], [6.4714, -3.7363, 10.4739], [3.2501, -5.5936, 12.2546], [3.2414, -1.8894, 14.0048], [6.4714, -3.7363, 14.0048], [3.2501, -5.5935, 15.7552], [-0.0279, -7.461, -0.0641], [3.2357, 1.8681, -0.3972], [-0.0137, -0.0034, 1.7577], [-0.0371, -7.4574, 3.4684], [3.2357, 1.8681, 5.2507], [-0.0034, -0.0123, 5.2518], [-0.0371, -7.4574, 7.0354], [3.2357, 1.8681, 8.0756], [-0.0137, -0.0033, 8.746], [-0.0279, -7.461, 10.5677], [3.2357, 1.8681, 10.8997], [-0.0166, 0.007, 12.2546], [-0.0212, -7.4669, 14.0048], [3.2357, 1.8681, 14.0045], [-0.0166, 0.007, 15.7552], [6.4954, 3.7547, -0.0641], [0.0, -3.7363, -0.048], [6.4812, -0.0103, 1.7577], [6.5031, 3.7608, 3.4685], [0.0, -3.7363, 3.4694], [6.4838, 0.0031, 5.2518], [6.5031, 3.7608, 7.0354], [0.0, -3.7363, 7.0345], [6.4812, -0.0103, 8.746], [6.4954, 3.7546, 10.5677], [0.0, -3.7363, 10.5516], [6.4736, -0.0179, 12.2546], [6.487, 3.7517, 14.0048], [0.0, -3.7363, 14.0048], [6.4736, -0.018, 15.7552], [3.2357, 1.8681, 2.4261], [7.9965, -5.5564, 0.0116], [0.7883, -1.5079, -0.03], [4.1326, -4.147, 0.0116], [5.7606, -5.696, 1.7722], [2.0386, -3.3359, 1.7347], [5.1296, -2.1409, 1.7722], [7.9976, -5.5505, 3.5135], [0.7593, -1.5168, 3.4831], [4.1371, -4.1509, 3.5134], [5.7406, -5.7389, 5.2518], [2.0294, -3.332, 5.2518], [5.1025, -2.1021, 5.2518], [7.9975, -5.5505, 6.9902], [0.7594, -1.5168, 7.0207], [4.1372, -4.1509, 6.9902], [5.7607, -5.6959, 8.7316], [2.0387, -3.3359, 8.769], [5.1298, -2.1411, 8.7316], [7.9965, -5.5564, 10.4921], [0.7884, -1.5079, 10.5336], [4.1326, -4.147, 10.4921], [5.7859, -5.6394, 12.2487], [2.0343, -3.3561, 12.2671], [5.1661, -2.1911, 12.2487], [7.9988, -5.5613, 14.0049], [0.815, -1.4973, 14.0048], [4.1273, -4.1465, 14.0049], [5.7859, -5.6393, 15.761], [2.0343, -3.356, 15.7426], [5.1661, -2.1911, 15.7611], [4.7443, 0.0605, 0.0029], [7.2852, -1.5055, 0.0116], [0.9161, -9.7434, 0.0029], [2.5271, -0.2793, 1.7228], [8.524, -3.372, 1.7722], [1.7304, -7.6534, 1.7228], [4.6744, 0.1737, 3.5093], [7.2795, -1.5075, 3.5134], [1.049, -9.7395, 3.5093], [2.5254, -0.3596, 5.2519], [8.5712, -3.3678, 5.2518], [1.6617, -7.6117, 5.2519], [4.6747, 0.1734, 6.9944], [7.2796, -1.5075, 6.9902], [1.0486, -9.7396, 6.9945], [2.5271, -0.2789, 8.7809], [8.5238, -3.372, 8.7316], [1.7307, -7.6536, 8.7809], [4.7444, 0.0604, 10.5008], [7.2852, -1.5054, 10.4921], [0.9159, -9.7434, 10.5008], [2.5319, -0.1018, 12.266], [8.4623, -3.3784, 12.2487], [1.8817, -7.7462, 12.266], [4.7533, 0.0257, 14.0049], [7.2882, -1.5011, 14.0048], [0.8814, -9.7338, 14.0049], [2.5319, -0.1021, 15.7437], [8.4623, -3.3785, 15.761], [1.8815, -7.7461, 15.7437], [1.5357, -5.5332, -0.03], [4.0468, -7.1305, 0.0028], [7.3832, 1.4365, -0.03], [9.0346, -0.0977, 1.7347], [5.4497, 2.3281, 1.7228], [8.341, 3.4334, 1.7347], [1.5425, -5.5036, 3.4831], [3.9837, -7.2476, 3.5092], [7.4053, 1.4159, 3.4831], [9.0426, -0.0915, 5.2518], [5.5201, 2.3667, 5.2519], [8.3423, 3.4234, 5.2519], [1.5425, -5.5037, 7.0207], [3.9839, -7.2472, 6.9944], [7.4053, 1.4159, 7.0206], [9.0346, -0.0976, 8.7691], [5.4493, 2.3279, 8.7809], [8.341, 3.4334, 8.769], [1.5357, -5.5333, 10.5337], [4.0469, -7.1304, 10.5008], [7.3831, 1.4366, 10.5336], [9.0193, -0.0837, 12.2671], [5.2936, 2.2435, 12.266], [8.3607, 3.4397, 12.2671], [1.5316, -5.5615, 14.0048], [4.0725, -7.1053, 14.0049], [7.3606, 1.4543, 14.0048], [9.0193, -0.0839, 15.7426], [5.2939, 2.2436, 15.7437], [8.3606, 3.4397, 15.7426]]}}}}, "in a cell of 108 sites, which isn't used": {"effective formation energy, eV": {"r²SCAN": 0.62, "PBEsol": 0.8, "RPBE": 0.54}, "migration barrier, eV": {"in the basal plane": {"r²SCAN": 3.13, "PBEsol": 3.25, "RPBE": 2.83}, "along c": {"r²SCAN": 0.01, "PBEsol": 0.01, "RPBE": 0.01}}}, "for reference, copper's vacancy, calculated alike": {"migration barrier, eV": {"r²SCAN": 0.81, "PBEsol": 0.82, "RPBE": 0.69}, "activation energy, with its formation, eV": {"r²SCAN": 1.96, "PBEsol": 2.07, "RPBE": 1.68}}, "doubts": ["Some of these results are doubtful; see the notes after them."], "notes_on_the_results": {"doubts": ["The potential's search left paths untried or unsettled that might be lower in the basal plane.", "The crystal distorts easily: one vacancy or antisite can shift half of the bulk cell's atoms by about 0.08 Å or more, so its defects' energies and entropies may depend on the cell more than most crystals' do.", "The perfect crystal is close to unstable: its cell's softest vibration, of 0.4 THz, goes to 0.8i THz when its lengths grow by 1%. So its harmonic entropies and prefactors, and the numbers of defects and rates that rest on them, may be off tenfold or more."]}, "run_times": ["r²SCAN relaxation of the crystal, and its stresses in each functional, in our DFT code (9 atoms): 95 s on 16 vCPUs (AMD EPYC).", "r²SCAN relaxation in our DFT code, 4 runs (108 to 109 atoms): 14 to 176 s each on 16 vCPUs (AMD EPYC).", "r²SCAN single point, with a search for lower electronic states, in our DFT code, 17 runs (108 to 136 atoms): 22 to 36 s each on one H200.", "PBEsol single point, with a search for lower electronic states, in our DFT code, 16 runs (108 to 136 atoms): 16 to 23 s each on one H200.", "RPBE single point, with a search for lower electronic states, in our DFT code, 17 runs (108 to 136 atoms): 16 to 25 s each on one H200.", "r²SCAN vibrations in our DFT code, 10 runs (108 to 136 atoms): 31 to 3,154 s each on one H200.", "search for forms and paths on a learned potential, 2 runs (109 to 136 atoms): 600 to 2,480 s each on 16 vCPUs (AMD EPYC).", "r²SCAN single points on proposed structures in our DFT code, 2 runs (109 atoms): 170 to 411 s each on 16 vCPUs (AMD EPYC, Intel Xeon).", "r²SCAN climbing-image elastic band in our DFT code, 4 runs (109 atoms): 773 to 3,792 s each on 16 vCPUs (AMD EPYC).", "r²SCAN relaxation in our DFT code, 7 runs (109 to 136 atoms): 9 to 29 s each on one H200.", "r²SCAN climbing-image elastic band in our DFT code, 15 runs (109 to 136 atoms): 44 to 240 s each on one H200.", "r²SCAN vibrations, for some of the atoms, in our DFT code, 7 runs (109 atoms): 5,812 to 12,590 s each on 16 vCPUs (AMD EPYC, Intel Xeon).", "r²SCAN single points on proposed structures in our DFT code, 2 runs (136 atoms): 22 to 24 s each on one H200.", "r²SCAN climbing-image elastic band in our DFT code (136 atoms): 99 s on one H100.", "PBEsol single point, with a search for lower electronic states, in our DFT code (136 atoms): 21 s on one H100."]}